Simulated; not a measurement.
{"title": "Ordered monolayers of R–NH₂ (R = phenyl) on bare tetragonal SrTiO₃(001), TiO₂-ended", "method": "Plane-wave PAW DFT in VASP 6.6.1, at 0 K with no vibrations. rev-vdW-DF2 relaxed the structures, and r²SCAN+rVV10, optB88-vdW and BEEF-vdW are single points on those. The three vdW-DFs use VASP's recommended PAW datasets at 500 eV, and r²SCAN+rVV10 harder ones at 600 eV. The single points have real-space projectors, a dipole correction and on a metal a finer mesh of k-points than the relaxations. Smearing is Gaussian, of 0.15 eV on a metal and otherwise 0.03, and energies are extrapolated to none. At each density, rigid molecules with extended chains were packed from random starts, the learned potential PET-MAD-S with D3 relaxed and varied the best of those, and DFT relaxed the lowest few. The free molecule is the lowest of up to four conformers, with its chain extended. A second search on the potential began from the lowest arrangements of the heads and their protons that it had found with ethyl tails.", "known_errors": "This kind of calculation missed our marks against measured monolayers, each of which was compared at its measured density, or else at the one with the lowest energy per molecule. For 33 layers the change of work function was off by 0.5 to 0.6 eV (69 to 87%, by the functional), mostly too negative, which is about as poor as guessing one value. Only 8 of those were measured from a clean face, and there rev-vdW-DF2 was off by 0.4 eV (56%). The tilts of 22 were off by 23° (109%), mostly too large. The thicknesses of 13 were off by 18%, and the densities of 18 by 19%, both mostly too small. The energies are unchecked. A second, harder search of 55 random layers found a packing over 0.1 eV lower for 3 of them, by up to 0.3 eV (16%). It moved their changes of work function, which depend strongly on the packing, by about 0.14 eV (12%) on average, and by up to 1.6 eV. Finer k-points moved 16 layers' energies by at most 0.02 eV (0.3% on average). The layer is a perfect crystal with at most three molecules in its cell, on a flat face. So small a cell can space the heads unevenly, which overstates a layer's crowding. A real layer has disordered chains, domains and pinholes, and may rebuild the face, as thiolates do on Cu, Ag and Au by binding adatoms. The search started from the stated form of the head, with acidic protons free to move, so another form may be lower. No barrier to forming the layer, or to its falling apart, was calculated. The energies leave out the entropy that a gas loses on binding, and any solvent, so they don't by themselves say which density forms. ", "face": {"name": "bare tetragonal SrTiO₃(001), TiO₂-ended", "made": "The slab was cut from the bulk crystal, with 5 planes, of which the lowest 2 are held. Its back is bare and relaxed. It keeps the lattice constants of r²SCAN+rVV10, and was relaxed again in each layer's own cell.", "caveat": "This slab is the plain cut of the crystal's low-temperature form, and leaves out any reconstruction of the real face."}, "molecule": {"formula": "C₆H₇N", "smiles": "Nc1ccccc1", "R": "phenyl"}, "equation": "R–NH₂ → RNH₂*", "notation": "* marks what is on the face, and a negative energy is downhill from the clean face and the gas. A tilt is from the face's normal, and the thickness runs from the clean face's highest atom to each molecule's highest, both other than H, and is averaged over the cell's molecules. The change of work function is that of the vacuum level over the face, against that under the slab. It leaves out band bending.", "layers": [{"molecules_per_nm²": 4.95, "area_per_molecule_Å²": 20.2, "molecules_in_the_cell": 3, "k_points": "3×2", "energy_of_the_equation_per_molecule_eV": {"rev-vdW-DF2": -1.13, "r²SCAN+rVV10": -1.27, "optB88-vdW": -1.35, "BEEF-vdW": -0.75}, "energy_per_area_in_rev-vdW-DF2_eV_per_nm²": -5.6, "change_of_work_function_eV": {"rev-vdW-DF2": -1.48, "r²SCAN+rVV10": -1.46, "optB88-vdW": -1.49, "BEEF-vdW": -1.47}, "tilt_of_each_tail_degrees": [42, 36, 37], "thickness_Å": 5.9, "each_molecule's_bonds_to_the_face_Å": ["none", "N–Ti 2.26", "N–Ti 2.27"], "packings_relaxed_with_the_potential": 236, "DFT's_other_packings_above_it_eV_per_molecule": [0.0, 0.0, 0.08], "notes_on_the_results": {"doubts": ["Not every molecule has a bond to the face, going by distances."]}}, {"molecules_per_nm²": 3.3, "area_per_molecule_Å²": 30.3, "molecules_in_the_cell": 1, "k_points": "3×3", "energy_of_the_equation_per_molecule_eV": {"rev-vdW-DF2": -1.33, "r²SCAN+rVV10": -1.5, "optB88-vdW": -1.55, "BEEF-vdW": -0.93}, "energy_per_area_in_rev-vdW-DF2_eV_per_nm²": -4.4, "change_of_work_function_eV": {"rev-vdW-DF2": -1.47, "r²SCAN+rVV10": -1.46, "optB88-vdW": -1.48, "BEEF-vdW": -1.46}, "tilt_of_each_tail_degrees": [68], "thickness_Å": 4.6, "each_molecule's_bonds_to_the_face_Å": ["N–Ti 2.38"], "packings_relaxed_with_the_potential": 202, "DFT's_other_packings_above_it_eV_per_molecule": [0.0, 0.01]}, {"molecules_per_nm²": 2.2, "area_per_molecule_Å²": 45.4, "molecules_in_the_cell": 2, "k_points": "2×2", "energy_of_the_equation_per_molecule_eV": {"rev-vdW-DF2": -1.34, "r²SCAN+rVV10": -1.49, "optB88-vdW": -1.55, "BEEF-vdW": -1.01}, "energy_per_area_in_rev-vdW-DF2_eV_per_nm²": -2.9, "change_of_work_function_eV": {"rev-vdW-DF2": -1.27, "r²SCAN+rVV10": -1.27, "optB88-vdW": -1.28, "BEEF-vdW": -1.27}, "tilt_of_each_tail_degrees": [68, 77], "thickness_Å": 3.8, "each_molecule's_bonds_to_the_face_Å": ["N–Ti 2.35", "N–Ti 2.31"], "packings_relaxed_with_the_potential": 239, "DFT's_other_packings_above_it_eV_per_molecule": [0.0, 0.05]}], "between_the_densities": {"molecules_per_nm²_with_the_lowest_energy_per_molecule": {"rev-vdW-DF2": 2.2, "r²SCAN+rVV10": 3.3, "optB88-vdW": 2.2, "BEEF-vdW": 2.2}, "one_density_is_within_0.05_eV_of_the_lowest_in_every_method": true, "energy_of_each_added_molecule_eV": {"from 2.20 to 3.30 per nm²": {"rev-vdW-DF2": -1.3, "r²SCAN+rVV10": -1.5, "optB88-vdW": -1.5, "BEEF-vdW": -0.8}, "from 3.30 to 4.95 per nm²": {"rev-vdW-DF2": -0.7, "r²SCAN+rVV10": -0.8, "optB88-vdW": -1.0, "BEEF-vdW": -0.4}}, "note": "An added molecule's energy is a small difference between two layers, which magnifies their errors several times."}, "structure_of_one_layer": {"molecules_per_nm²": 3.3, "cell_Å": [[5.502, 0.0, 0.0], [0.0, 5.502, 0.0], [0.0, 0.0, 36.0]], "atoms_Å": ["Ti 2.75 2.67 1.09 held", "Ti 5.50 5.42 1.09 held", "O 1.37 1.44 1.02 held", "O 4.13 4.18 1.00 held", "O 4.11 1.43 1.01 held", "O 1.38 4.19 1.01 held", "Sr 5.50 2.71 2.84 held", "Sr 2.74 5.46 2.84 held", "O 2.76 2.79 2.94 held", "O 5.49 0.02 2.94 held", "Ti 5.49 5.42 4.94", "Ti 2.78 2.69 4.90", "O 3.95 4.32 4.87", "O 1.51 1.27 4.96", "O 1.22 4.00 4.92", "O 4.27 1.56 4.91", "Sr 2.77 5.48 6.98", "Sr 5.54 2.71 6.95", "O -0.09 -0.04 6.89", "O 2.81 2.82 6.88", "Ti 2.84 2.74 8.74", "Ti 5.59 5.46 8.81", "O 1.33 1.37 8.71", "O 4.09 4.12 8.95", "O 4.06 1.38 8.86", "O 1.34 4.12 8.84", "N 5.32 0.34 11.14", "C 6.33 1.07 11.82", "C 7.06 0.50 12.87", "C 8.17 1.16 13.40", "C 8.57 2.40 12.88", "C 7.81 2.99 11.87", "C 6.67 2.35 11.36", "H 5.03 -0.51 11.62", "H 4.50 0.91 10.90", "H 6.77 -0.48 13.27", "H 8.74 0.70 14.21", "H 9.46 2.89 13.27", "H 8.08 3.97 11.46", "H 6.08 2.82 10.57"]}, "run_times": ["rev-vdW-DF2 relaxation of a molecule in VASP, with the learned potential PET-MAD-S choosing the steps (14 atoms): 173 s on 32 vCPUs (AMD EPYC).", "single points of a molecule in VASP, in rev-vdW-DF2, optB88-vdW, BEEF-vdW (14 atoms): 214 s on 32 vCPUs (AMD EPYC).", "single points of a molecule in VASP, in r²SCAN+rVV10 (14 atoms): 139 s on 32 vCPUs (AMD EPYC).", "search over packings with the learned potential PET-MAD-S and D3, 12 runs (82 to 106 atoms): 345 to 863 s each on 32 vCPUs (AMD EPYC, Intel Xeon).", "rev-vdW-DF2 relaxation in VASP, with the learned potential PET-MAD-S choosing the steps, 12 runs (52 to 106 atoms): 430 to 2,212 s each on 32 vCPUs (AMD EPYC, Intel Xeon).", "single points in VASP, in rev-vdW-DF2, optB88-vdW, BEEF-vdW, 4 runs (52 to 106 atoms): 1,106 to 2,656 s each on 32 vCPUs (AMD EPYC).", "single points in VASP, in r²SCAN+rVV10, 6 runs (26 to 106 atoms): 485 to 2,542 s each on 32 vCPUs (AMD EPYC).", "single points in VASP, in rev-vdW-DF2, with spin, 2 runs (94 to 106 atoms): 609 to 1,164 s each on 32 vCPUs (AMD EPYC, Intel Xeon).", "search over packings with the learned potential PET-MAD-S and D3, 6 runs (36 to 40 atoms): 133 to 313 s each on 16 vCPUs (AMD EPYC, Intel Xeon).", "rev-vdW-DF2 relaxation in VASP, with the learned potential PET-MAD-S choosing the steps, 5 runs (26 to 40 atoms): 251 to 625 s each on 16 vCPUs (AMD EPYC, Intel Xeon).", "single points in VASP, in rev-vdW-DF2, optB88-vdW, BEEF-vdW, 2 runs (26 to 40 atoms): 479 to 677 s each on 16 vCPUs (AMD EPYC).", "single points in VASP, in rev-vdW-DF2, with spin (40 atoms): 395 s on 16 vCPUs (Intel Xeon)."]}